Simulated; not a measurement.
{"formula": "Sc2CoNiGa10", "space_group": "P4/mmm", "property": "plasma frequency and Fermi velocity", "method": {"name": "r²SCAN", "program": "The DFT code and BoltzTraP2 26.3.1", "known_error": "In our tests on 28 metals, its plasma frequencies missed the measured ones by 13% in the median and were mostly too high, most of all in the magnets Fe and FeSn, at 1.7 and 2.6 times the measured."}, "notes": ["BoltzTraP2 interpolated the bands from 576 irreducible k-points. The sums over the Fermi surface are at 300 K, without spin–orbit coupling. The plasma frequency is Drude's, unscreened. All electrons are taken to have one mean free path λ, which isn't calculated. Correlations that make electrons heavier are left out."], "structure": {"cell": {"a": 4.118, "c": 13.074}, "sites": [["Sc", "2g", 0, 0, 0.2487], ["Co", "1a", 0, 0, 0], ["Ni", "1b", 0, 0, 0.5], ["Ga", "2h", 0.5, 0.5, 0.2509], ["Ga", "4i", 0, 0.5, 0.0982], ["Ga", "4i", 0, 0.5, 0.3998]], "relaxed_in": "r²SCAN", "starting_structure": "a guess, made by putting other elements into another crystal's structure, and relaxing or resizing it with learned potentials"}, "values": {"plasma_frequency_eV": 4.78, "rms_fermi_velocity_1e5_m_per_s": 7.45, "resistivity_times_mean_free_path_1e-16_ohm_m2": 17.2, "lowest_plasma_frequency_eV": 2.93, "highest_plasma_frequency_eV": 5.47, "resistivity_times_mean_free_path_along_best_axis_1e-16_ohm_m2": 13.4, "resistivity_times_mean_free_path_along_worst_axis_1e-16_ohm_m2": 39.8}, "ground_state": {"method": "r²SCAN", "program": "dft", "energy_above_hull_meV_per_atom": 0, "magnetic_order": "none"}, "notes_on_the_results": {"notes": ["The plasma frequency is 5.47 eV in the ab plane and 2.93 along c, with a root mean square of 4.78. On their own k-mesh, these sums have 0.25 states per eV and atom at the Fermi level.", "The resistivity times λ is 13.4 × 10⁻¹⁶ Ω m² in the ab plane and 39.8 along c, with a harmonic mean of 17.2."]}, "run_times": {"this_property": ["r²SCAN single point with band energies (14 atoms, 196 k-points, bands at 45 k-points): 14 s on 4 vCPUs (AMD EPYC).", "r²SCAN single point with band energies, 6 runs (14 atoms, 196 k-points): from 13 s (bands at 105 k-points) to 33 s (bands at 320 k-points) on 16 vCPUs (AMD EPYC), summing to 2.5 min.", "BoltzTraP2, band interpolation and Boltzmann transport, 4 runs (14 atoms, 8 bands): from 5 s (45 irreducible k-points) to 9 s (576 irreducible k-points) on 4 vCPUs (AMD EPYC), summing to 28 s.", "Together these used 43 vCPU-minutes."]}}